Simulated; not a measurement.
{"property": "segregation of a dopant, solute or vacancy to a planar fault", "host": "SiC", "host_structure": "4H", "fault": "double Shockley stacking fault (6,2) on (0 0 0 1)", "guest": "As on a site of C, at a charge of +1", "series": ["Guests on sites of C at the double Shockley stacking fault (6,2) on (0 0 0 1) in 4H-SiC"], "definition": "A segregation energy is that of the cell with the guest at a site, less that with it at the reference, 14.2 Å from the fault's middle. A negative one means that the fault binds the guest. The fault's numbers are Zhdanov's, counted towards the Si face. The cell has a uniform background of opposite charge, and no free carriers. The record is for this charge alone, which needn't be the stable one. The fault is polar: in r²SCAN an electron's potential energy steps by −0.258 eV across it, as the height rises towards the cation face. So a positive guest lies 0.258 eV higher anywhere above the fault, until free carriers screen the step. Its energies are shifted to count from the crystal on the other side, with the repeated cell's own field taken out. Every method takes r²SCAN's step, so they agree more than they otherwise would. The perfect crystal has two unlike sites, and the reference is the lower, which is cubic. Far from the fault the hexagonal one lies 0.001 eV higher in r²SCAN, and that much of such a site's energy isn't the fault's doing.", "method": "r²SCAN in VASP 6.6.1, with plane waves and PAW, in a fixed periodic cell of 288 sites, in which the faults lie 30 Å apart and the guest 10.7 Å from its images. The learned potential PET-MAD, which knows no charge, relaxed 24 starts, with the guest or its neighbours pushed off each site. r²SCAN relaxed every atom, from each ideal site, shaken and without symmetry. It took the PAW files C, Si and As, and our own optimiser moved the atoms. Any Bader charges are critic2's, on VASP's grid, and any moments are within the PAW spheres. The plane waves had a cutoff of 500 eV, with Gaussian smearing of 0.01 eV, and energies are taken to zero width. The k-mesh was 2×2×1, shifted off Γ. Each final structure was run with and without spin, unless it had closed shells and a gap of over 0.4 eV, and the lower state kept. HSE06 and PBEsol repeated the main sites as single points on r²SCAN's structures, at 500 and 500 eV. The structures were scaled by 1.001 for PBEsol, which brings the pure host to that functional's own volume. HSE06 began from r²SCAN's spin, at the one k-point (¼, ¼, ¼) and with a coarser grid for the orbitals, and its energies add r²SCAN's change from those to its own mesh and grid. There is no spin–orbit coupling, and no vibration or temperature. Neighbours are listed out to 2.30 Å, or to 1.22 times the nearest one's distance if that is more. The clean fault's and the perfect crystal's values are from smaller cells, with their own meshes and cutoffs. VASP's warning BRMIX is harmless where it comes from starting a charged cell with neutral atoms' densities.", "known_errors": "No segregation energy has been checked against a measurement. Wider or longer cells moved ten guests' energies by 0.003 eV (3%) on average, and at most by 0.019. A search with about three times the starts, and harder shakes, changed one of 32 cases drawn at random by over 0.01 eV: an interstitial H, by 0.08. None of those guests had a lone pair. Any checks and tests that are quoted were made in another program, our DFT code, on like cells. On 33 cases in semiconductors, the two programs' segregation energies differed on average by 0.005 eV (2%) in r²SCAN and 0.004 (2%) in HSE06, and at most by 0.04 of 1.5 eV.", "segregation_energy_on_the_site_nearest_the_fault's_middle_eV": {"r2SCAN": 0.179, "HSE06": 0.181, "PBEsol": 0.184}, "agreement": "The methods agree on the sign. They span 0.005, or 3% of their mean size.", "lowest_site_near_the_fault": {"height_ang": -4.09, "segregation_energy_eV": {"r2SCAN": 0.008, "HSE06": 0.004, "PBEsol": 0.014}}, "sites": [{"height_ang": 0.94, "segregation_energy_eV": {"r2SCAN": 0.179, "HSE06": 0.181, "PBEsol": 0.184}, "r2SCAN": {"without_the_guest": {"stacking": "cubic", "neighbours_ang": "3 Si at 1.883, 1 Si at 1.888"}, "neighbours_ang": "3 Si at 2.190, 1 Si at 2.198", "move_off_the_site_ang": 0.01, "bader_charge_e": -1.9, "gap_on_a_mesh_that_misses_the_band_edges_eV": 1.78}}, {"height_ang": -1.57, "segregation_energy_eV": {"r2SCAN": 0.113, "HSE06": 0.112, "PBEsol": 0.119}, "r2SCAN": {"without_the_guest": {"stacking": "cubic", "neighbours_ang": "3 Si at 1.883, 1 Si at 1.888"}, "neighbours_ang": "3 Si at 2.190, 1 Si at 2.198", "move_off_the_site_ang": 0.01, "bader_charge_e": -1.9, "gap_on_a_mesh_that_misses_the_band_edges_eV": 1.84}}, {"height_ang": 3.46, "segregation_energy_eV": {"r2SCAN": 0.242}, "r2SCAN": {"without_the_guest": {"stacking": "cubic", "neighbours_ang": "3 Si at 1.883, 1 Si at 1.888"}, "neighbours_ang": "3 Si at 2.190, 1 Si at 2.198", "move_off_the_site_ang": 0.01, "bader_charge_e": -1.9, "gap_on_a_mesh_that_misses_the_band_edges_eV": 1.78}}, {"height_ang": -4.09, "segregation_energy_eV": {"r2SCAN": 0.008, "HSE06": 0.004, "PBEsol": 0.014}, "r2SCAN": {"without_the_guest": {"stacking": "cubic", "neighbours_ang": "4 Si at 1.884"}, "neighbours_ang": "3 Si at 2.191, 1 Si at 2.205", "move_off_the_site_ang": 0.02, "bader_charge_e": -1.9, "gap_on_a_mesh_that_misses_the_band_edges_eV": 1.99}}, {"height_ang": 13.53, "segregation_energy_eV": {"r2SCAN": 0.259}, "r2SCAN": {"without_the_guest": {"stacking": "hexagonal", "neighbours_ang": "3 Si at 1.882, 1 Si at 1.892"}, "neighbours_ang": "3 Si at 2.191, 1 Si at 2.207", "move_off_the_site_ang": 0.01, "bader_charge_e": -1.9, "gap_on_a_mesh_that_misses_the_band_edges_eV": 2.33}}, {"height_ang": -14.16, "role": "the reference", "stands_at_eV": 0.0, "r2SCAN": {"without_the_guest": {"stacking": "cubic", "neighbours_ang": "4 Si at 1.885"}, "neighbours_ang": "3 Si at 2.195, 1 Si at 2.201", "move_off_the_site_ang": 0.04, "bader_charge_e": -1.9, "gap_on_a_mesh_that_misses_the_band_edges_eV": 2.39}}], "clean_fault_r2SCAN": {"energy_mJ_per_m2": -1.0, "expansion_along_the_normal_ang": -0.014, "volume_for_each_site_ang3": 10.31}, "perfect_crystal_r2SCAN": {"space_group": "P6_3mc (186)", "unstrained_cell_to_which_the_indices_refer": {"a_ang": 3.076, "b_ang": 3.076, "c_ang": 10.071, "alpha": 90.0, "beta": 90.0, "gamma": 120.0}, "bulk_modulus_at_fixed_shape_and_sites_GPa": 228, "unstrained_gap_on_its_own_denser_mesh_eV": 2.61}, "structures_r2SCAN": {"about": "The atoms are those nearest the guest, in Å from it, with z along the fault's normal.", "cell_ang": [[9.228, -5.328, 0.0], [0.0, 10.655, 0.0], [-1.538, 0.888, 30.199]], "at_a_height_of_0.94_ang": ["As 0.000 0.000 0.000", "Si 1.784 1.029 0.745", "Si 0.000 -2.059 0.745", "Si -1.784 1.030 0.745", "Si 0.001 -0.001 -2.198", "C 1.571 2.716 0.009", "C 3.138 0.002 0.009", "C -1.566 -2.719 0.009", "C 1.567 -2.719 0.009", "C -3.138 0.002 0.009", "C -1.571 2.716 0.009", "C 0.001 1.814 -2.570", "C 1.572 -0.908 -2.570", "C -1.571 -0.908 -2.570", "C 1.572 0.908 2.586", "C 0.000 -1.814 2.586", "C -1.572 0.908 2.585"], "at_the_reference": ["As 0.000 0.000 0.000", "Si 0.000 -2.055 0.773", "Si 1.779 1.027 0.773", "Si -1.780 1.027 0.772", "Si 0.000 0.000 -2.201", "C 1.574 -0.909 -2.540", "C -1.574 -0.909 -2.540", "C 0.000 1.818 -2.540", "C 1.570 2.716 0.037", "C 3.138 0.002 0.037", "C -1.567 -2.718 0.037", "C 1.568 -2.718 0.037", "C -3.138 0.002 0.037", "C -1.570 2.717 0.037", "C 0.000 -1.815 2.617", "C 1.571 0.908 2.617", "C -1.573 0.908 2.617", "Si -0.001 0.000 3.192"]}, "run_times": ["r²SCAN relaxation of the perfect crystal, in VASP (8 atoms): 614 s on 16 vCPUs (AMD EPYC).", "r²SCAN relaxation of a fault, with single points of it and of the perfect crystal, in VASP, 2 runs (24 to 40 atoms): 540 to 1,242 s each on 32 vCPUs (AMD EPYC).", "a search of a guest's sites and forms on the learned potential PET-MAD (288 atoms): 248 s on 16 vCPUs (AMD EPYC).", "r²SCAN runs of the wide cell without a guest, in VASP, 2 runs (288 atoms): 564 to 5,371 s each on 32 vCPUs (Intel Xeon).", "r²SCAN relaxation and single point of a guest at one site, in VASP, 6 runs (288 atoms): 3,959 to 4,801 s each on 32 vCPUs (AMD EPYC).", "HSE06 single points on r²SCAN's structures, in VASP, 4 runs (288 atoms): 2,515 to 3,132 s each on 32 vCPUs (AMD EPYC).", "PBEsol search for the perfect crystal's volume, in VASP (8 atoms): 41 s on 16 vCPUs (AMD EPYC).", "PBEsol single points on r²SCAN's structures, in VASP, 4 runs (288 atoms): 368 to 482 s each on 32 vCPUs (AMD EPYC)."]}